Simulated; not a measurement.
{"material": "Im-3m W(110) on P6₃/mmc WS₂(0001)", "family": "metals on semiconductors and insulators", "design": {"substrate": "WS2", "film": "W", "fit": 1}, "method": "One abrupt interface between two stoichiometric slabs in vacuum, at 0 K, with the film strained to the substrate. Indices are on the axes of each space group's standard setting. Each crystal was relaxed beforehand in r²SCAN+rVV10 in VASP. The learned potential PET-MAD ranked its faces and endings, and with D3 chose the arrangement, and but for magnetic metals and some other magnets set the film's thinning and inner displacements and each slab's far face, which DFT holds as they are. r²SCAN+rVV10 in our DFT code (PAW, 480 eV, dipole correction) relaxed up to 6 Å on each side of the interface, and the same atoms of each slab alone, for up to three pairs of endings. The values are those of the pair with the highest work of separation less the cost of its two cuts, which is the potential's less what the bare slabs gain in DFT. Band edges are those of the unstrained bulk crystals in HSE06, plus any spin–orbit shift from r²SCAN in VASP, lined up by the atoms' potentials in each slab's middle, and followed to the interface along any field there.", "check_against_measurements": {"summary": "The barriers were compared with published measurements on 249 pairs, whatever face was measured and with a pair's two barriers related by its measured gap, and were 0.45 eV off for electrons and 0.53 for holes (root mean square), with the largest misses on wide gaps. Their differences between two substrates under one metal beat predicting none, though for electrons only narrowly without the gaps of over 5 eV, but those between two metals on one substrate didn't: they were 0.44 eV off against 0.38, though 70% of those measured at 0.2 eV or more had the right sign. The works were compared with those of 62 pairs, mostly from liquid drops on ceramics or glass and then raised by 28% (the median by which the solid metals' calculated surface energies exceed their liquids' measured surface tensions), and were 0.76 J/m² too high on average, most of all on nitrides, SiC and diamond, and their differences were worse than predicting none (1.04 against 0.54 J/m²). The dipole is unchecked. Where two metals' barriers were calculated to differ by 0.65 eV or more, the measured difference was typically a third of that, so a ranking of metals is the calculation's, and may not hold in real contacts. The 25 electron barriers that were calculated at 0.6 eV or less, with 1.5 eV or more for holes, were 0.5 eV too low on average. About a fifth of the library was added after this comparison: most of its magnets, ordered alloys and semimetals, every crystal of over 24 atoms, and those with Pr, Nd or a noble gas. Eleven electron barriers with those metals, seven of them Cr's, were then 0.77 eV off, or 0.43 without Cr on BN, which was 2.2 eV too low. Three more were stopped unfinished.", "properties": {"electron barrier": {"bar": "missed, with an error in a change of substrate of 0.63 eV, against a bar of 0.40 and 1.31 for predicting no change", "least_change_taken_as_resolved": "0.65 eV"}, "hole barrier": {"bar": "missed, with an error in a change of substrate of 0.80 eV, against a bar of 0.40 and 1.71 for predicting no change", "least_change_taken_as_resolved": "0.8 eV"}}, "failed": {"a barrier's change between two metals on one substrate": "an error of 0.44 eV, against a bar of 0.40 and 0.38 for predicting no change", "work of separation": "an error in a change of 1.04 J/m², against a bar of 0.45 and 0.54 for predicting no change"}}, "warnings": ["Nothing tests how far the two crystals would react in time, or whether this interface could be grown. Other faces, endings or oxygen contents can give very different values."], "caution": "Some of these results are doubtful; see the notes after them.", "substrate": {"formula": "WS2", "space_group": "P6_3/mmc", "lattice_lengths_A": [3.167, 3.167, 12.419], "face": "(0001)", "cells_in_the_ending": 1, "outer_planes_before_relaxing": "S, W at 1.6 Å", "on_the_relaxed_bare_face": "each element's outermost atom lies at a depth of 0.0 Å for S and 1.6 Å for W", "hse06_gap_eV": 1.5, "r2scan_rvv10_gap_without_spin_orbit_coupling_eV": 1.11, "spin_orbit_coupling_included": true, "bare_ionisation_energy_eV": 5.46, "bare_electron_affinity_eV": 3.95}, "film": {"formula": "W", "space_group": "Im-3m", "lattice_lengths_A": [3.159, 3.159, 3.159], "face": "(110)", "cells_in_the_ending": 1, "outer_planes_before_relaxing": "W, W at 2.2 Å", "note": "The lattice lengths are the unstrained crystal's, and the bare levels the strained film's.", "bare_work_function_eV": 4.9}, "fit": "6 cells of W(110) on 5 of WS₂(0001), with [1-1-1] along [1-100], in 43.4 Å² and 96 atoms; the film is strained by +2.3% and +0.3% in the plane and −0.9% along its normal", "values": {"electron_barrier_eV": 0.6, "hole_barrier_eV": 0.9, "work_of_separation_J_per_m2": 1.34, "shortest_distance_across_A": 2.45, "interface_dipole_eV": 0.35}, "standard_errors": {}, "definitions": {"electron_barrier_eV": "The substrate's conduction edge less the Fermi level.", "hole_barrier_eV": "The Fermi level less the substrate's valence edge.", "work_of_separation_J_per_m2": "The energy to part the interface into two relaxed slabs, with the film still strained.", "shortest_distance_across_A": "The shortest distance between an atom of the substrate and one of the film.", "interface_dipole_eV": "How far joining raises the film's levels against the substrate's, from where a common vacuum level puts them."}, "search": ["the learned potential PET-MAD, with D3's dispersion, relaxed 32 placings, and has a work of separation of 1.57 J/m² for this one", "WS₂ ends, before relaxing and in one cell of its face, in S, W at 1.6 Å"], "other_endings": [], "bonding": "shortest distance across 2.45 Å (W–S, the film's atom first); contacts within 1.17 times their covalent radii and 0.7 Å of both atoms' shortest: W–S 16.1 per nm² at 2.45–3.11 Å", "structure": {"cell_A": [[0.0, 5.486, 0.0], [-7.919, -2.743, 0.0], [0.0, 0.0, 50.4]], "symbols": "S W S S W S S W S S W S S W S S W S S W S S W S S W S S W S S W S S W S S W S S W S S W S S W S S W S S W S S W S S W S W W W W W W W W W W W W W W W W W W W W W W W W W W W W W W W W W W W W", "substrate_atoms": 60, "positions_from_the_learned_potential_A": [[-4.75, 0.91, 7.67], [-6.34, 1.83, 9.24], [-4.75, 0.91, 10.8], [-6.33, 1.83, 13.85], [-4.75, 0.91, 15.41], [-6.33, 1.83, 16.97], [-4.75, 0.91, 20.06], [-6.33, 1.83, 21.62], [-4.75, 0.91, 23.18], [-6.35, 1.82, 26.32], [-4.72, 0.92, 27.84], [-6.23, 1.88, 29.46], [-1.58, 0.91, 7.67], [-3.17, 1.83, 9.24], [-1.58, 0.91, 10.8], [-3.17, 1.83, 13.85], [-1.58, 0.91, 15.41], [-3.17, 1.83, 16.97], [-1.58, 0.91, 20.06], [-3.17, 1.83, 21.62], [-1.58, 0.91, 23.18], [-3.14, 1.83, 26.29], [-1.57, 0.89, 27.87], [-3.14, 1.81, 29.41], [-3.17, 3.66, 7.67], [-4.75, -0.92, 9.24], [-3.17, 3.66, 10.8], [-4.75, -0.91, 13.85], [-3.17, 3.66, 15.41], [-4.75, -0.91, 16.97], [-3.17, 3.66, 20.06], [-4.75, -0.91, 21.62], [-3.17, 3.66, 23.18], [-4.74, -0.92, 26.28], [-3.17, 3.65, 27.87], [-4.79, -0.86, 29.45], [-6.33, -1.83, 7.67], [-0.0, 1.83, 9.24], [-6.33, -1.83, 10.8], [-0.0, 1.83, 13.85], [-6.33, -1.83, 15.41], [-0.0, 1.83, 16.97], [-6.33, -1.83, 20.06], [-0.0, 1.83, 21.62], [-6.33, -1.83, 23.18], [-7.91, -0.9, 26.33], [-6.33, -1.8, 27.86], [-0.0, 1.74, 29.5], [-7.92, 0.91, 7.67], [-1.58, 4.57, 9.24], [-7.92, 0.91, 10.8], [-1.58, 4.57, 13.85], [-0.0, 3.66, 15.41], [-1.58, 4.57, 16.97], [-0.0, 3.66, 20.06], [-1.58, 4.57, 21.62], [-0.0, 3.66, 23.18], [-1.55, 4.54, 26.34], [-7.9, 0.9, 27.94], [-1.63, 4.56, 29.51], [-1.51, 2.55, 42.73], [-2.84, 1.63, 40.6], [-1.52, 2.55, 38.39], [-2.83, 1.63, 36.18], [-1.51, 2.57, 33.95], [-2.89, 1.67, 31.8], [-1.51, -0.19, 42.73], [-2.84, 4.38, 40.6], [-1.52, -0.2, 38.39], [-2.84, 4.38, 36.17], [-1.53, -0.18, 33.95], [-2.78, 4.43, 31.79], [-6.79, 1.63, 42.73], [-0.2, 3.46, 40.6], [-6.8, 1.63, 38.39], [-0.2, 3.46, 36.18], [-6.8, 1.62, 33.95], [-0.21, 3.47, 31.78], [-4.15, 0.72, 42.73], [-5.47, -0.19, 40.6], [-4.16, 0.72, 38.39], [-5.48, -0.19, 36.18], [-4.16, 0.72, 33.97], [-5.42, -0.26, 31.81], [-6.79, -1.11, 42.73], [-0.2, 0.72, 40.6], [-6.8, -1.11, 38.39], [-0.2, 0.72, 36.18], [-6.79, -1.12, 33.96], [-0.16, 0.79, 31.82], [-4.15, 3.46, 42.73], [-5.47, 2.55, 40.6], [-4.16, 3.46, 38.39], [-5.48, 2.55, 36.18], [-4.15, 3.46, 33.98], [-5.53, 2.47, 31.8]], "relaxed_positions_A": [[-4.75, 0.91, 7.67], [-6.34, 1.83, 9.24], [-4.75, 0.91, 10.8], [-6.33, 1.83, 13.85], [-4.75, 0.91, 15.41], [-6.33, 1.83, 16.97], [-4.75, 0.91, 20.06], [-6.33, 1.83, 21.62], [-4.75, 0.91, 23.18], [-6.46, 1.81, 26.32], [-4.81, 0.92, 27.81], [-6.31, 1.89, 29.47], [-1.58, 0.91, 7.67], [-3.17, 1.83, 9.24], [-1.58, 0.91, 10.8], [-3.17, 1.83, 13.85], [-1.58, 0.91, 15.41], [-3.17, 1.83, 16.97], [-1.58, 0.91, 20.06], [-3.17, 1.83, 21.62], [-1.58, 0.91, 23.18], [-3.23, 1.82, 26.26], [-1.67, 0.88, 27.83], [-3.23, 1.81, 29.4], [-3.17, 3.66, 7.67], [-4.75, -0.92, 9.24], [-3.17, 3.66, 10.8], [-4.75, -0.91, 13.85], [-3.17, 3.66, 15.41], [-4.75, -0.91, 16.97], [-3.17, 3.66, 20.06], [-4.75, -0.91, 21.62], [-3.17, 3.66, 23.18], [-4.84, -0.92, 26.26], [-3.28, 3.64, 27.83], [-4.88, -0.87, 29.43], [-6.33, -1.83, 7.67], [-0.0, 1.83, 9.24], [-6.33, -1.83, 10.8], [0.0, 1.83, 13.85], [-6.33, -1.83, 15.41], [0.0, 1.83, 16.97], [-6.33, -1.83, 20.06], [0.0, 1.83, 21.62], [-6.33, -1.83, 23.18], [-8.01, -0.89, 26.32], [-6.42, -1.82, 27.83], [-0.1, 1.69, 29.49], [-7.92, 0.91, 7.67], [-1.58, 4.57, 9.24], [-7.92, 0.91, 10.8], [-1.58, 4.57, 13.85], [0.0, 3.66, 15.41], [-1.58, 4.57, 16.97], [0.0, 3.66, 20.06], [-1.58, 4.57, 21.62], [0.0, 3.66, 23.18], [-1.63, 4.52, 26.32], [-8.0, 0.88, 27.96], [-1.77, 4.55, 29.46], [-1.42, 2.56, 42.75], [-2.74, 1.65, 40.63], [-1.43, 2.56, 38.42], [-2.75, 1.65, 36.2], [-1.41, 2.57, 33.98], [-2.8, 1.67, 31.81], [-1.42, -0.18, 42.75], [-2.74, 4.39, 40.63], [-1.43, -0.18, 38.42], [-2.75, 4.39, 36.2], [-1.43, -0.16, 33.99], [-2.65, 4.44, 31.81], [-6.7, 1.65, 42.75], [-0.1, 3.47, 40.63], [-6.7, 1.65, 38.42], [-0.11, 3.47, 36.2], [-6.71, 1.63, 33.97], [-0.09, 3.5, 31.86], [-4.06, 0.73, 42.75], [-5.38, -0.18, 40.63], [-4.07, 0.73, 38.42], [-5.38, -0.18, 36.2], [-4.06, 0.73, 33.98], [-5.34, -0.27, 31.81], [-6.7, -1.1, 42.75], [-0.1, 0.73, 40.63], [-6.7, -1.1, 38.42], [-0.1, 0.73, 36.2], [-6.7, -1.11, 33.99], [-0.09, 0.81, 31.83], [-4.06, 3.47, 42.75], [-5.38, 2.56, 40.63], [-4.07, 3.47, 38.42], [-5.38, 2.56, 36.2], [-4.06, 3.47, 33.98], [-5.46, 2.48, 31.8]], "largest_force_eV_per_A": 0.035}, "notes_on_the_results": {"known_limit": "Against measurements of liquid metals on crystals with a gap, this method's works of separation did worse than predicting no change. They are those of ideal, clean faces, and can be many times the measured ones, above all on diamond, SiC and nitrides. "}, "run_times": ["structure search with the learned potential PET-MAD and D3 (96 atoms): 90 s on 16 vCPUs (Intel Xeon).", "r²SCAN+rVV10 potentials and edges of a bulk crystal in our DFT code (6 atoms): 7 s on 16 vCPUs (AMD EPYC).", "HSE06 band edges of a bulk crystal in our DFT code (6 atoms): 10 s on 16 vCPUs (AMD EPYC).", "r²SCAN+rVV10 relaxation of a slab in our DFT code, 3 runs (36 to 96 atoms): 40 to 297 s each on 16 vCPUs (Intel Xeon).", "r²SCAN+rVV10 single point of a slab in our DFT code, 3 runs (36 to 96 atoms): 38 to 292 s each on 16 vCPUs (AMD EPYC, Intel Xeon)."]}